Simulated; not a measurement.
{"formula": "KLi3SiS4", "space_group": "P-1", "property": "Bader charges", "method": {"name": "r²SCAN, with Bader's analysis of the density", "program": "our DFT code", "known_error": "In our tests on over 100 crystals, our DFT code's and VASP's mean charges of an element differed by 0.01 e in the median, and by about 0.3 e at most, in perchlorates, where our DFT code's match a calculation with all the electrons."}, "notes": ["Sites are numbered by element in the order of the structure's list, and are given only where an element's atoms differ by 0.05 e or more.", "A Bader charge is not an oxidation state: in a salt it's usually smaller, and in an alloy it also counts how the atoms share the space.", "Our own script averages the atoms' charges, and gives any maximum of the density on a bond between two like atoms of a non-metal or metalloid to those atoms.", "The remaining notes are on the crystal's structure and ground state.", "The gap in r²SCAN is typically 20 to 30% too narrow, by our tests."], "caution": "The crystal's structure or ground state is in some doubt; see the notes after the results.", "values": {"mean_charges_e": {"K": 0.84, "Li": 0.89, "Si": 2.71, "S": -1.55}, "charges_of_unlike_sites_e": {"S1": -1.56, "S2": -1.55, "S3": -1.51, "S4": -1.56, "S5": -1.57, "S6": -1.55, "S7": -1.57, "S8": -1.55}, "mean_basin_volumes_Å3": {"K": 21.6, "Li": 3.7, "Si": 5.7, "S": 37.0}}, "structure": {"cell": {"a": 7.218, "b": 9.062, "c": 11.85, "alpha": 83.63, "beta": 77.92, "gamma": 80.98}, "sites": [["K", "2i", 0.0223, 0.1252, 0.1341], ["K", "2i", 0.0373, 0.359, 0.3758], ["Li", "2i", 0.1518, 0.4536, 0.9025], ["Li", "2i", 0.1687, 0.1768, 0.6494], ["Li", "2i", 0.3255, 0.8854, 0.401], ["Li", "2i", 0.4216, 0.0393, 0.8801], ["Li", "2i", 0.4508, 0.5442, 0.3825], ["Li", "2i", 0.4918, 0.3219, 0.1144], ["Si", "2i", 0.1583, 0.7032, 0.1529], ["Si", "2i", 0.4251, 0.7884, 0.6413], ["S", "2i", 0.1294, 0.2035, 0.8588], ["S", "2i", 0.1688, 0.6971, 0.3321], ["S", "2i", 0.1839, 0.9268, 0.5983], ["S", "2i", 0.1943, 0.4824, 0.0978], ["S", "2i", 0.3322, 0.6032, 0.7548], ["S", "2i", 0.3558, 0.8355, 0.045], ["S", "2i", 0.4018, 0.3077, 0.5109], ["S", "2i", 0.4025, 0.1067, 0.2746]], "relaxed_in": "r²SCAN", "starting_structure": "a guess, made by putting other elements into another crystal's structure, and relaxing or resizing it with learned potentials"}, "ground_state": {"method": "r²SCAN", "program": "our DFT code", "energy_above_hull_meV_per_atom": 0, "magnetic_order": "none"}, "notes_on_the_results": {"notes": ["The remaining notes are on the crystal's structure and ground state.", "The crystal's relaxation moved far from the starting structure."]}, "run_times": {"this_property": ["Our DFT code, r²SCAN single point with Bader charges (36 atoms, 60 k-points): 32 s on 16 vCPUs (Intel Xeon)."]}}